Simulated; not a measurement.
{"material": "amorphous Si₉₁Mg₉ oxynitride with 16% N", "family": "silicate, aluminate and oxynitride glasses", "design": {"Al": 0, "Mg": 9, "Sr": 0, "La": 0, "Y": 0, "Sc": 0, "Ta": 0, "Ti": 0, "nitrogen": 16}, "nominal_atomic_percent": {"Si": 32.87, "Mg": 3.25, "O": 53.66, "N": 10.22}, "method": "One small cell of this glass, which a learned potential quenched from the melt. r²SCAN in the DFT code relaxed the atoms without spin, in a cell whose volume the potential had set, and HSE06 was run on the result. A gap lies between a cell's highest filled and lowest empty levels at Γ, so tail and defect states count. The formation energy is from the elements' crystals and O₂ and N₂ molecules, with no correction. The quench is many orders of magnitude faster than any real melt's, and the glass has no hydrogen or pores, so a deposited film may be denser or lighter. This composition may crystallise, unmix or lose nitrogen when it is really melted.", "check_against_measurements": "None of these values has been checked against measurements.", "atoms_in_the_cell": {"Mg": 2, "N": 8, "O": 42, "Si": 26}, "shows_crystalline_order": false, "formation_energy_ev_per_atom": -2.533, "r2scan_gap_ev": 3.909, "hse06_gap_ev": 4.842, "relaxation": {"converged": true, "steps": 5, "energy_change_ev": -0.099, "largest_force_left_ev_per_angstrom": 0.04}, "structure_from_the_learned_potential": {"cubic_cell_side_angstrom": 10.218, "positions_angstrom": {"Mg": [[7.588, 7.964, 2.05], [7.534, 9.462, 8.997]], "N": [[7.149, 5.759, 5.984], [3.125, 7.076, 3.209], [0.602, 7.192, 4.847], [7.695, 8.462, 7.168], [9.244, 4.883, 4.295], [4.342, 6.288, 6.933], [4.281, 5.143, 1.502], [0.872, 9.296, 3.135]], "O": [[1.961, 8.235, 0.999], [7.736, 5.982, 8.517], [3.625, 1.319, 7.798], [3.444, 1.338, 5.117], [7.361, 3.116, 4.801], [9.743, 6.679, 7.137], [7.293, 0.339, 5.217], [7.061, 1.978, 1.025], [2.833, 7.607, 8.954], [3.576, 3.619, 6.596], [2.616, 4.169, 3.372], [2.157, 8.004, 6.642], [7.076, 5.792, 1.086], [5.564, 7.455, 2.322], [3.41, 9.972, 9.858], [3.519, 1.711, 2.472], [0.884, 9.606, 9.12], [10.049, 2.005, 8.823], [5.652, 1.994, 6.374], [8.85, 3.496, 6.792], [9.1, 0.933, 2.569], [1.782, 5.47, 6.92], [0.578, 6.518, 2.407], [0.899, 0.874, 0.916], [4.526, 9.069, 7.623], [4.155, 9.566, 3.432], [9.627, 9.615, 5.51], [5.66, 1.534, 3.739], [7.392, 2.763, 8.822], [3.299, 4.72, 9.014], [8.83, 7.721, 3.576], [7.95, 7.979, 0.023], [1.126, 2.015, 3.123], [2.426, 3.348, 0.896], [8.381, 0.779, 7.462], [8.753, 0.292, 0.024], [5.334, 7.703, 4.899], [6.987, 9.725, 1.911], [4.967, 3.044, 10.039], [4.836, 5.291, 4.317], [5.532, 6.885, 9.872], [5.841, 0.644, 9.204]], "Si": [[3.655, 5.395, 3.154], [5.483, 6.196, 5.575], [1.669, 7.769, 2.501], [5.47, 6.27, 1.174], [0.487, 0.662, 2.489], [8.198, 4.353, 5.456], [9.858, 6.26, 3.765], [8.69, 2.347, 7.922], [3.551, 7.747, 7.484], [4.034, 2.095, 6.437], [3.733, 4.056, 0.213], [2.219, 8.858, 9.781], [6.289, 2.165, 9.843], [6.564, 1.764, 5.035], [7.198, 6.636, 9.847], [0.082, 0.676, 9.757], [2.358, 2.836, 2.455], [4.182, 0.935, 3.698], [8.086, 6.809, 7.116], [8.208, 9.805, 6.315], [7.921, 0.673, 1.486], [10.069, 8.627, 4.337], [4.357, 0.145, 8.616], [4.535, 8.019, 3.52], [1.002, 6.817, 6.438], [3.272, 4.988, 7.402]]}}, "structure_relaxed_by_dft": {"cubic_cell_side_angstrom": 10.218, "positions_angstrom": {"Mg": [[7.617, 7.951, 2.056], [7.56, 9.454, 8.988]], "N": [[7.166, 5.756, 5.951], [3.116, 7.068, 3.229], [0.666, 7.193, 4.808], [7.665, 8.458, 7.162], [9.321, 4.852, 4.32], [4.335, 6.295, 6.94], [4.279, 5.149, 1.5], [0.864, 9.311, 3.135]], "O": [[1.972, 8.257, 1.025], [7.732, 5.996, 8.498], [3.624, 1.349, 7.806], [3.454, 1.347, 5.12], [7.371, 3.115, 4.766], [9.741, 6.716, 7.08], [7.284, 0.337, 5.205], [7.022, 1.953, 1.056], [2.831, 7.616, 8.967], [3.579, 3.64, 6.579], [2.616, 4.168, 3.368], [2.16, 8.02, 6.651], [7.104, 5.816, 1.094], [5.568, 7.438, 2.333], [3.392, 9.985, 9.851], [3.501, 1.698, 2.477], [0.861, 9.59, 9.133], [10.056, 1.986, 8.819], [5.649, 2.024, 6.345], [8.843, 3.478, 6.797], [9.087, 0.925, 2.583], [1.773, 5.474, 6.923], [0.576, 6.51, 2.38], [0.896, 0.866, 0.916], [4.513, 9.082, 7.623], [4.152, 9.562, 3.44], [9.605, 9.606, 5.51], [5.66, 1.541, 3.722], [7.404, 2.742, 8.843], [3.299, 4.718, 9.015], [8.852, 7.7, 3.584], [7.94, 7.99, 0.026], [1.092, 2.055, 3.102], [2.439, 3.337, 0.895], [8.355, 0.761, 7.473], [8.744, 0.295, 0.047], [5.339, 7.708, 4.906], [6.984, 9.708, 1.941], [4.974, 3.066, 10.034], [4.828, 5.283, 4.326], [5.545, 6.853, 9.863], [5.827, 0.646, 9.203]], "Si": [[3.655, 5.389, 3.156], [5.495, 6.194, 5.577], [1.651, 7.769, 2.524], [5.484, 6.263, 1.173], [0.472, 0.68, 2.483], [8.227, 4.335, 5.428], [9.89, 6.238, 3.762], [8.693, 2.334, 7.924], [3.544, 7.758, 7.493], [4.038, 2.109, 6.438], [3.728, 4.063, 0.217], [2.206, 8.861, 9.798], [6.289, 2.159, 9.855], [6.569, 1.771, 5.02], [7.214, 6.637, 9.843], [0.068, 0.667, 9.766], [2.352, 2.837, 2.455], [4.183, 0.935, 3.707], [8.087, 6.811, 7.093], [8.188, 9.8, 6.31], [7.901, 0.664, 1.512], [10.074, 8.623, 4.344], [4.343, 0.155, 8.614], [4.53, 8.011, 3.527], [1.017, 6.835, 6.419], [3.255, 4.992, 7.401]]}}, "run_times": ["a learned potential's quench at 7 K/ps in LAMMPS, 4 melts to a run, 4 runs (396 to 404 atoms): 5,007 to 5,083 s each on 4 vCPUs (AMD EPYC).", "a learned potential's quench of 6 small cells in LAMMPS (80 atoms): 309 s on 4 vCPUs (AMD EPYC).", "r²SCAN relaxation, 6 runs (78 to 80 atoms): 28 to 64 s each on 16 vCPUs (AMD EPYC, Intel Xeon).", "r²SCAN single point, 6 runs (78 to 80 atoms): 4 to 19 s each on 16 vCPUs (AMD EPYC, Intel Xeon).", "HSE06 single point, 6 runs (78 to 80 atoms): 11 to 39 s each on 16 vCPUs (AMD EPYC, Intel Xeon)."]}